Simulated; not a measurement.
{"formula": "BaPt2Sb2", "space_group": "C2/m", "property": "Bader charges", "method": {"name": "r²SCAN+rVV10, with Bader's analysis of the density", "program": "our DFT code", "known_error": "In our tests on over 100 crystals, our DFT code's and VASP's mean charges of an element differed by 0.01 e in the median, and by about 0.3 e at most, in perchlorates, where our DFT code's match a calculation with all the electrons."}, "notes": ["A Bader charge is not an oxidation state: in a salt it's usually smaller, and in an alloy it also counts how the atoms share the space.", "Our own script averages the atoms' charges, and gives any maximum of the density on a bond between two like atoms of a non-metal or metalloid to those atoms.", "Electrons between the atoms, as in an electride, count as an atom's unless the density has a maximum there.", "The values leave out spin–orbit coupling.", "The remaining notes are on the crystal's structure and ground state.", "A crystal with this formula and space group has been made, but this one began from another, predicted structure, and needn't have the same arrangement of atoms."], "structure": {"cell": {"a": 11.905, "b": 4.629, "c": 4.982, "beta": 113.82}, "sites": [["Ba", "2a", 0, 0, 0], ["Pt", "4i", 0.243, 0, 0.824], ["Sb", "4i", 0.3487, 0, 0.4275]], "relaxed_in": "r²SCAN+rVV10", "starting_structure": "a guess, made by putting other elements into another crystal's structure, and relaxing or resizing it with learned potentials"}, "values": {"mean_charges_e": {"Ba": 1.33, "Pt": -0.92, "Sb": 0.25}, "mean_basin_volumes_Å3": {"Ba": 26.3, "Pt": 24.3, "Sb": 25.4}}, "ground_state": {"method": "r²SCAN+rVV10", "program": "our DFT code", "energy_above_hull_meV_per_atom": 41, "magnetic_order": "none"}, "notes_on_the_results": {"notes": ["The remaining notes are on the crystal's structure and ground state.", "The crystal lies 41 meV per atom above another structure of this formula, one from our own calculations in space group C2/m too but with its atoms arranged differently."]}, "run_times": {"this_property": ["Our DFT code, r²SCAN+rVV10 single point with Bader charges (5 atoms, 768 k-points): 12 s on 16 vCPUs (Intel Xeon)."]}}